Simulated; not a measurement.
{"formula": "BaS2O7", "space_group": "P-1", "property": "surface energy and band edges", "of": {"face": "(0 0 1)", "termination": "half a plane of Ba, with O at 1.06 Å beneath it as cut"}, "method": {"name": "r²SCAN on a slab", "program": "dft"}, "notes": ["The cut leaves half of one plane on each side, and a face that ends in a whole plane can have very different values.", "The cut breaks 10.1 Ba–O (2.62 to 3.09 Å) bonds per nm², for the two new faces together.", "The slab is bare and stoichiometric. A learned potential (PET-OMat) chose its cut and starting positions, from which r²SCAN relaxed it, with its middle held.", "The remaining notes are on the crystal's structure and ground state.", "The gap in r²SCAN is typically 20 to 30% too narrow, by our tests."], "caution": "Some of these results are doubtful; see the notes after them.", "values": {"surface_energy_J_per_m2": null, "ionisation_energy_eV": null, "electron_affinity_eV": null}, "structure": {"cell": {"a": 5.203, "b": 8.054, "c": 10.243, "alpha": 99.61, "beta": 103.27, "gamma": 109.13}, "sites": [["Ba", "1a", 0, 0, 0], ["Ba", "1h", 0.5, 0.5, 0.5], ["S", "2i", -0.0052, 0.6928, 0.2774], ["S", "2i", 0.1706, 0.6927, 0.78], ["O", "2i", 0.0023, 0.8016, 0.1785], ["O", "2i", 0.1915, 0.2948, 0.6405], ["O", "2i", -0.1071, 0.7045, 0.774], ["O", "2i", 0.1731, 0.5176, 0.8347], ["O", "2i", 0.268, 0.6965, 0.3518], ["O", "2i", 0.2124, 0.6653, 0.6444], ["O", "2i", 0.3996, 0.8409, 0.8898]], "relaxed_in": "r²SCAN", "starting_structure": "a guess, made by putting other elements into another crystal's structure, and relaxing or resizing it with learned potentials", "slab": {"atoms": 120, "thickness_A": 28.9, "surface_cell": {"a": 8.05, "b": 10.41, "gamma": 70.9}}}, "ground_state": {"method": "r²SCAN", "program": "dft", "energy_above_hull_meV_per_atom": 14, "magnetic_order": "none"}, "notes_on_the_results": {"notes": ["More than 3.5 Å below the face, neighbouring atoms move 0.9 Å against each other as the slab relaxes, so it may no longer be a piece of this crystal. So its figures are unreliable, and none is given as a value.", "The remaining notes are on the crystal's structure and ground state.", "The crystal's relaxation moved far from the starting structure."], "on_the_method": {"known_error": "None applies, since it gives no value."}}, "run_times": {"this_property": ["The learned potential PET-OMat, first guess at the structure, which DFT may not use (20 atoms): 12 s on 4 vCPUs (Intel Xeon).", "The learned potential PET-OMat, screening and relaxations of candidate slabs, 3 runs (at most 128 atoms): from 2.6 min (1 face) to 12 min (12 faces) on 16 vCPUs, summing to 20 min.", "r²SCAN relaxation in a fixed cell, 8 runs (cell with vacuum): from 2.1 min (40 atoms, 8 k-points, 8 steps) to 45 min (120 atoms, 4 k-points, 20 steps) on 16 vCPUs, summing to 1.8 h.", "r²SCAN single point, 13 runs: from 6 s (20 atoms, 42 k-points) to 3.0 min (120 atoms, 6 k-points, cell with vacuum) on 16 vCPUs, summing to 13 min.", "r²SCAN single point (20 atoms, 32 k-points): 17 s on 4 vCPUs (Intel Xeon).", "r²SCAN single point with band energies, 4 runs (cell with vacuum): from 2.8 min (60 atoms, 8 k-points, bands at 22 k-points) to 11 min (120 atoms, 6 k-points, bands at 17 k-points) on 16 vCPUs, summing to 30 min.", "r²SCAN single point with band energies, 2 runs (20 atoms, bands at 1 k-point): 13 s (18 k-points) and 18 s (24 k-points) on 4 vCPUs (Intel Xeon).", "HSE06 single point with band energies (20 atoms, 18 k-points, bands at 3 k-points): 2.0 min on 16 vCPUs (AMD EPYC).", "HSE06 single point, 2 runs (cell with vacuum): 20 min (40 atoms, 6 k-points) and 21 min (60 atoms, 2 k-points) on 16 vCPUs (AMD EPYC).", "HSE06 single point (80 atoms, 4 k-points, cell with vacuum): 38 min on 32 vCPUs (AMD EPYC).", "Together these used 77 vCPU-hours.", "These runs were for 4 cuts of its faces together."]}}